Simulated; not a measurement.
{"property": "ideal tensile strength", "host": "Ge", "host_structure": "diamond-cubic", "load": "tension along [1 1 1]", "guest": "Si on 1 of 32 Ge sites", "cell": "Ge31Si", "series": ["The ideal strength of diamond-cubic Ge in tension along [1 1 1], with a guest on 1 of 32 Ge sites", "The ideal strength of diamond-cubic Ge in tension along [1 1 1], by its share of Si on Ge sites"], "definition": "The crystal is stretched along [1 1 1], which is z, with its atoms and the other five stresses relaxed. The x axis is along [1 -1 0]. The guests form an ordered, neutral superlattice, whether or not so much would dissolve. Its planes of guests can set the peak, so a random solution's strength may be quite different. The ideal strength is the first peak of the true stress against the engineering strain, along a path that keeps the cell's periodicity and the symmetry that the load leaves. It is an upper bound for a crystal with no defects, and real ones usually fail far below it.", "method": "r²SCAN, PBEsol and RPBE each relaxed the crystal and followed its own path, in VASP 6.6.1 (a patched build), in a cell of 32 atoms with 108 k-points and Gaussian smearing of 0.1 eV. All values are from plane waves to 600 eV and the PAW datasets Ge_d_GW and Si. Stresses were corrected for the basis's Pulay stress. An optimiser of ours relaxed whatever the load's symmetry leaves free, until what was left should change the stress by about 1% or 0.02 GPa, though a point, even the peak, can be some 6% high where the crystal is about to give way. The highest point was then nudged, within that symmetry, and relaxed again more tightly. A fall of under 2% or 0.1 GPa isn't counted as a peak. The peak is the highest calculated point, so its strain can be off by half a step, and its stress can be about 2% low. HSE06 is a single point at r²SCAN's peak, on 4 k-points. Its stress is the slope of its energy along that path, with r²SCAN's change to the finer mesh added, so it only estimates its own peak. The runs had no spin, and at the highest stress a start from parallel moments found no lower state. With no load, the cell was also relaxed from a shake, which found nothing over 0.015 eV lower. It was then relaxed with each unlike bond of the guest pulled open by 1 Å, which found nothing over 0.01 eV lower. The pure host's path, on its own usual k-mesh, was tested near its highest stress, and further back if it was unstable there. The test took the phonons by finite displacements (Phonopy), at the 16 wavevectors of a supercell of 32 atoms with 54 k-points, and long waves in every direction from the elastic constants under that stress. It misses instabilities at other wavevectors, and any that has healed by that strain. Wavevectors are in the conventional cell's reciprocal vectors. Gaps are those on the k-mesh. There is no spin–orbit coupling, zero-point motion or temperature.", "known_errors": "Values of this sort haven't been checked against measurements. In a sample of cases, a finer k-mesh with less smearing moved most peaks by under 1%, but several metals' by up to 7%. Where a curve pauses, the mesh can also decide whether that pause counts as the first peak, and so change the value severalfold. Single points in a second code, our DFT code, on the same structures gave most peak stresses within 2%, and all over 1 GPa within 6%. Where PBEsol's peak was estimated in the same way as HSE06's, as a test, it missed that functional's own by 1% at the median, but by over 10% in a few cases. ", "doubts": ["Some of these results are doubtful; see the notes after them."], "peak_stress_GPa": {"r2SCAN": 14.7, "PBEsol": 13.9, "RPBE": 11.1, "HSE06": 15.1}, "agreement": "The methods span 4 GPa, or 29% of their mean size.", "strain_at_the_peak_percent": {"r2SCAN": 17.5, "PBEsol": 17.5, "RPBE": 17.5}, "how_the_path_ends": {"r2SCAN, PBEsol and RPBE": "The stress passes through a smooth peak."}, "earlier_instability": "Whether a distortion that the path forbids sets in earlier wasn't tested. In r²SCAN, in the pure host, no tested phonon or long wave is clearly unstable at a strain of 15.0%, where the stress is 98% of its highest.", "pure_host_peak_stress_on_the_same_k_points_GPa": {"r2SCAN": 14.6, "PBEsol": 13.6, "RPBE": 10.9}, "change_from_the_pure_host_percent": {"r2SCAN": 1.2, "PBEsol": 2.0, "RPBE": 2.3}, "agreement_on_the_change": "A method is within 2 percentage points of zero, so the sign is unsure. The methods span 1.1 percentage points, or 60% of their mean size.", "unstrained_crystal": {"space_group": "I-43m (217)", "conventional_cell_to_which_the_indices_refer_as_a_mean_over_the_supercell": {"r2SCAN": {"a_ang": 5.67}, "PBEsol": {"a_ang": 5.665}, "RPBE": {"a_ang": 5.804}}, "volume_that_the_guest_adds_good_to_about_1_r2SCAN_ang3": -3.9, "structure_r2SCAN": {"cell_ang": [[8.02, 4.63, -3.274], [0.0, 0.0, -9.821], [-8.02, 4.63, -3.274]], "atoms_ang": ["Ge 0.000 0.000 -7.407", "Ge -6.019 3.475 -9.829", "Ge -6.017 3.474 -7.370", "Ge -4.010 2.315 -6.548", "Ge -4.007 2.314 -4.088", "Ge -2.000 1.155 -3.266", "Ge -1.971 1.138 -0.805", "Ge 6.019 3.475 -9.829", "Ge 6.017 3.474 -7.370", "Ge 0.000 6.951 -9.814", "Ge 0.000 6.985 -7.352", "Ge 2.001 5.796 -6.547", "Ge 2.010 5.788 -4.092", "Ge 4.019 4.630 -3.273", "Ge 4.007 4.626 -10.640", "Ge 4.010 2.315 -6.548", "Ge 4.007 2.314 -4.088", "Ge -2.001 5.796 -6.547", "Ge -2.010 5.788 -4.092", "Ge 0.000 4.630 -3.274", "Ge 0.000 4.633 -10.636", "Ge 2.000 3.465 -9.821", "Ge 2.002 3.477 -7.366", "Ge 2.000 1.155 -3.266", "Ge 1.971 1.138 -0.805", "Ge -4.019 4.630 -3.273", "Ge -4.007 4.626 -10.640", "Ge -2.000 3.465 -9.821", "Ge -2.002 3.477 -7.366", "Ge 0.000 2.310 -6.555", "Ge 0.000 2.312 -4.096", "Si 0.000 0.000 0.000"]}}, "path_r2SCAN": {"columns": ["strain_percent", "stress_GPa", "energy_meV_per_atom", "volume_change_percent", "strain_along_x_percent", "strain_along_y_percent", "the_Ge–Ge_bond_that_stretches_most_ang", "gap_eV"], "rows": ["0.0 | -0.04 | 0.0 | 0.0 | 0.0 | 0.0 | 2.462 | 0.43", "1.0 | 1.49 | 1.1 | 0.8 | -0.1 | -0.1 | 2.478 | 0.32", "2.5 | 3.75 | 6.6 | 1.7 | -0.4 | -0.4 | 2.504 | 0.14", "5.0 | 6.97 | 25.4 | 3.8 | -0.6 | -0.6 | 2.549 | 0.0", "7.5 | 9.51 | 54.4 | 5.8 | -0.8 | -0.8 | 2.599 | 0.0", "10.0 | 11.8 | 91.7 | 7.9 | -1.0 | -1.0 | 2.655 | 0.0", "12.5 | 13.5 | 135.9 | 10.0 | -1.1 | -1.1 | 2.718 | 0.0", "15.0 | 14.4 | 184.7 | 12.2 | -1.2 | -1.2 | 2.786 | 0.0", "17.5 | 14.7 | 235.6 | 14.5 | -1.3 | -1.3 | 2.87 | 0.0", "20.0 | 14.3 | 286.5 | 17.0 | -1.3 | -1.3 | 2.953 | 0.0"]}, "path_PBEsol_strain_percent_and_stress_GPa": "0.0 0.01; 1.0 1.29; 2.5 3.23; 5.0 6.11; 7.5 8.84; 10.0 11.0; 12.5 12.3; 15.0 13.6; 17.5 13.9; 20.0 13.7; 22.5 13.5; 25.0 11.5", "path_RPBE_strain_percent_and_stress_GPa": "0.0 -0.01; 1.0 1.18; 2.5 2.84; 5.0 5.23; 7.5 7.31; 10.0 9.12; 12.5 10.3; 15.0 11.0; 17.5 11.1; 18.8 10.9; 20.0 10.6", "at_the_highest_stress_r2SCAN": {"space_group": "R3m (160)", "stresses_xx_yy_zz_yz_xz_xy_GPa_tension_positive": [0.0, 0.0, 14.7, 0.0, 0.0, 0.0], "bonds_in_the_cell_with_their_lengths_unstrained_and_here_ang": ["3 Ge–Ge: 2.46 to 2.87", "6 Ge–Ge: 2.46 to 2.86", "1 Ge–Si: 2.41 to 2.79", "6 Ge–Ge: 2.46 to 2.83", "33 Ge–Ge: 2.46 to 2.50", "3 Ge–Si: 2.41 to 2.44", "12 Ge–Ge: 2.46 to 2.49"], "structure": {"cell_ang": [[7.916, 4.57, -3.847], [0.0, 0.0, -11.54], [-7.916, 4.57, -3.847]], "atoms_ang": ["Ge 0.000 0.000 -8.740", "Ge -5.945 3.432 -11.542", "Ge -5.942 3.430 -8.681", "Ge -3.959 2.286 -7.679", "Ge -3.955 2.283 -4.820", "Ge -1.973 1.139 -3.821", "Ge -1.945 1.123 -0.951", "Ge 5.945 3.432 -11.542", "Ge 5.942 3.430 -8.681", "Ge 0.000 6.862 -11.514", "Ge 0.000 6.894 -8.644", "Ge 1.977 5.719 -7.665", "Ge 1.985 5.711 -4.830", "Ge 3.964 4.569 -3.819", "Ge 3.953 4.566 -12.524", "Ge 3.959 2.286 -7.679", "Ge 3.955 2.283 -4.820", "Ge -1.977 5.719 -7.665", "Ge -1.985 5.711 -4.830", "Ge 0.000 4.569 -3.832", "Ge 0.000 4.573 -12.513", "Ge 1.974 3.423 -11.512", "Ge 1.978 3.434 -8.677", "Ge 1.973 1.139 -3.821", "Ge 1.945 1.123 -0.951", "Ge -3.964 4.569 -3.819", "Ge -3.953 4.566 -12.524", "Ge -1.974 3.423 -11.512", "Ge -1.978 3.434 -8.677", "Ge 0.000 2.276 -7.695", "Ge 0.000 2.280 -4.835", "Si 0.000 0.000 0.014"]}}, "gaps_there_on_HSE06's_mesh_eV": {"HSE06": 0.0, "r2SCAN": 0.0}, "notes_on_the_results": {"doubts": ["HSE06's estimate is rough, since on its coarser k-mesh the same estimate of r²SCAN's own stress is 18% off."]}, "run_times": ["r²SCAN relaxation of the crystal, in VASP, 2 runs (2 atoms): 29 to 154 s each on 16 vCPUs (AMD EPYC, Intel Xeon).", "r²SCAN relaxations of the crystal with its guest, in VASP (32 atoms): 16,517 s on 32 vCPUs (AMD EPYC).", "r²SCAN relaxation of the crystal, in VASP (32 atoms): 19,923 s on 32 vCPUs (Intel Xeon).", "r²SCAN relaxations along the path, in VASP, 11 runs (32 atoms): 2,130 to 8,627 s each on 32 vCPUs (AMD EPYC, Intel Xeon).", "r²SCAN relaxations along the path, in VASP, 3 runs (2 atoms): 599 to 1,359 s each on 16 vCPUs (AMD EPYC).", "r²SCAN phonons and stiffness of the unstrained crystal, in VASP (32 atoms): 3,230 s on 32 vCPUs (AMD EPYC).", "r²SCAN phonons and stiffness of the strained crystal, in VASP (32 atoms): 3,542 s on 32 vCPUs (AMD EPYC).", "r²SCAN single point at the peak, and a trial of moments, in VASP (32 atoms): 5,246 s on 32 vCPUs (AMD EPYC).", "HSE06 single point at the peak, in VASP (32 atoms): 7,206 s on 32 vCPUs (AMD EPYC).", "r²SCAN single point at the peak, in VASP (32 atoms): 513 s on 32 vCPUs (Intel Xeon).", "PBEsol relaxation of the crystal, in VASP (32 atoms): 560 s on 32 vCPUs (Intel Xeon).", "PBEsol relaxations along the path, in VASP, 11 runs (32 atoms): 1,299 to 6,479 s each on 32 vCPUs (AMD EPYC, Intel Xeon).", "PBEsol relaxation of the crystal, in VASP (2 atoms): 11 s on 16 vCPUs (AMD EPYC).", "PBEsol relaxations along the path, in VASP (2 atoms): 255 s on 16 vCPUs (AMD EPYC).", "RPBE relaxation of the crystal, in VASP (32 atoms): 2,693 s on 32 vCPUs (AMD EPYC).", "RPBE relaxations along the path, in VASP, 9 runs (32 atoms): 1,219 to 6,959 s each on 32 vCPUs (AMD EPYC).", "RPBE relaxation of the crystal, in VASP (2 atoms): 22 s on 16 vCPUs (AMD EPYC).", "RPBE relaxations along the path, in VASP (2 atoms): 315 s on 16 vCPUs (AMD EPYC)."]}